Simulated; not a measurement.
{"material": "P-3m1 PtS₂(0001) on P6₃mc GaN(10-10)", "family": "junctions of semiconductors and insulators", "design": {"substrate": "GaN", "film": "PtS2", "fit": 1}, "method": "One abrupt interface between two stoichiometric slabs in vacuum, at 0 K, with the film strained to the substrate. Indices are on the axes of each space group's standard setting. Each crystal was relaxed beforehand in r²SCAN+rVV10 in VASP. The learned potential PET-MAD ranked its faces and endings, and with D3 chose the arrangement, and but for magnetic metals and some other magnets set the film's thinning and inner displacements and each slab's far face, which DFT holds as they are. r²SCAN+rVV10 in our DFT code (PAW, 480 eV, dipole correction) relaxed up to 6 Å on each side of the interface, and the same atoms of each slab alone, for up to three pairs of endings. The values are those of the pair with the highest work of separation less the cost of its two cuts, which is the potential's less what the bare slabs gain in DFT. Band edges are those of the unstrained bulk crystals in HSE06, plus any spin–orbit shift from r²SCAN in VASP, lined up by the atoms' potentials in each slab's middle, and followed to the interface along any field there.", "check_against_measurements": {"summary": "The valence offsets were compared with published measurements on 103 pairs, whatever face was measured, and the conduction offsets on 40, many of them derived from measured gaps. They were 0.91 and 0.93 eV off (root mean square). Half of the valence offsets were within 0.38 eV, but 19 missed by over 1 eV, and the worst by 3.9 eV. Sorted afterwards, those with a face that is said to be made neutral by a partly filled plane, or with a warning of a field, did no better than predicting no change, and those with a gap of over 6 eV were about 1.2 eV off. The work and the dipole are unchecked. About a fifth of the library was added after this comparison: most of its magnets, ordered alloys and semimetals, every crystal of over 24 atoms, and those with Pr, Nd or a noble gas.", "properties": {"valence offset": {"bar": "missed, with a mean error in a change of 0.92 eV, against a bar of 0.35 and 1.76 for predicting no change", "least_change_taken_as_resolved": "0.95 eV"}, "conduction offset": {"bar": "missed, with a mean error in a change of 0.70 eV, against a bar of 0.35 and 1.42 for predicting no change", "least_change_taken_as_resolved": "0.95 eV"}}}, "warnings": ["Nothing tests how far the two crystals would react in time, or whether this interface could be grown. Other faces, endings or oxygen contents can give very different values."], "substrate": {"formula": "GaN", "space_group": "P6_3mc", "lattice_lengths_A": [3.182, 3.182, 5.183], "face": "(10-10)", "cells_in_the_ending": 1, "outer_planes_before_relaxing": "GaN, GaN at 0.9 Å, GaN at 2.8 Å", "on_the_relaxed_bare_face": "each element's outermost atom lies at a depth of 0.0 Å for N and 0.2 Å for Ga", "hse06_gap_eV": 3.2, "r2scan_rvv10_gap_without_spin_orbit_coupling_eV": 2.32, "spin_orbit_coupling_included": true, "bare_ionisation_energy_eV": 6.54, "bare_electron_affinity_eV": 3.34}, "film": {"formula": "PtS2", "space_group": "P-3m1", "lattice_lengths_A": [3.556, 3.556, 5.094], "face": "(0001)", "cells_in_the_ending": 1, "outer_planes_before_relaxing": "S, Pt at 1.2 Å, S at 2.5 Å", "on_the_relaxed_bare_face": "each element's outermost atom lies at a depth of 0.0 Å for S and 1.2 Å for Pt", "note": "The lattice lengths are the unstrained crystal's, and the bare levels the strained film's.", "hse06_gap_eV": 1.2, "r2scan_rvv10_gap_without_spin_orbit_coupling_eV": 0.73, "spin_orbit_coupling_included": true, "bare_ionisation_energy_eV": 5.98, "bare_electron_affinity_eV": 4.78}, "fit": "3 cells of PtS₂(0001) on 2 of GaN(10-10), with [01-10] along [1-21-3], in 33.0 Å² and 101 atoms; the film is strained by +3.3% and −2.8% in the plane and +0.1% along its normal", "values": {"valence_offset_eV": 1.65, "conduction_offset_eV": -0.35, "work_of_separation_J_per_m2": 0.49, "shortest_distance_across_A": 1.82, "interface_dipole_eV": 1.08, "alignment": "straddling (type I), with the lower conduction edge in PtS₂ and the higher valence edge in PtS₂"}, "standard_errors": {}, "definitions": {"valence_offset_eV": "The film's valence edge less the substrate's.", "conduction_offset_eV": "The film's conduction edge less the substrate's.", "work_of_separation_J_per_m2": "The energy to part the interface into two relaxed slabs, with the film still strained.", "shortest_distance_across_A": "The shortest distance between an atom of the substrate and one of the film.", "interface_dipole_eV": "How far joining raises the film's levels against the substrate's, from where a common vacuum level puts them."}, "search": ["the learned potential PET-MAD, with D3's dispersion, relaxed 32 placings, and has a work of separation of 0.60 J/m² for this one", "GaN ends, before relaxing and in one cell of its face, in GaN, GaN at 0.9 Å, GaN at 2.8 Å", "PtS₂ ends, before relaxing and in one cell of its face, in S, Pt at 1.2 Å, S at 2.5 Å"], "other_endings": [], "bonding": "shortest distance across 1.82 Å (S–N, the film's atom first); contacts within 1.17 times their covalent radii and 0.7 Å of both atoms' shortest: S–N 3.0 per nm² at 1.82 Å, S–Ga 6.1 per nm² at 2.34–2.39 Å", "structure": {"cell_A": [[3.182, 5.183, 0.0], [-3.182, 5.183, 0.0], [0.0, 0.0, 56.0]], "symbols": "Ga N Ga N Ga N Ga N Ga N Ga N Ga N Ga N Ga N Ga N Ga N Ga N Ga N Ga N Ga N Ga N Ga N Ga N Ga N Ga N Ga N Ga N Ga N Ga N Ga N Ga N Ga N Ga N S Pt S S Pt S S Pt S S Pt S S Pt S S Pt S S Pt S S Pt S S Pt S S Pt S S Pt S S Pt S S Pt S S Pt S S Pt S", "substrate_atoms": 56, "positions_from_the_learned_potential_A": [[-0.0, 10.2, 7.11], [0.0, 8.41, 6.85], [1.59, 2.61, 7.65], [-1.59, 5.84, 7.73], [1.59, 5.16, 9.63], [1.59, 3.22, 9.57], [0.0, 2.61, 10.48], [-0.0, 0.65, 10.49], [-0.0, 10.37, 12.33], [-0.0, 8.41, 12.33], [-1.59, 7.77, 13.25], [-1.59, 5.82, 13.25], [1.59, 5.18, 15.08], [1.59, 3.23, 15.08], [0.0, 2.59, 16.0], [0.0, 0.64, 16.0], [-0.0, 10.37, 17.84], [-0.0, 8.41, 17.84], [-1.59, 7.77, 18.76], [-1.59, 5.82, 18.76], [1.6, 5.18, 20.57], [1.59, 3.22, 20.6], [-0.01, 2.58, 21.49], [-0.03, 0.64, 21.51], [-3.16, 5.18, 23.35], [-0.05, 8.42, 23.37], [-1.6, 7.6, 24.15], [-1.56, 5.74, 24.1], [-0.0, 5.01, 7.11], [0.0, 3.22, 6.85], [-1.59, 2.61, 7.65], [1.59, 5.84, 7.73], [-1.59, 5.16, 9.63], [-1.59, 3.22, 9.57], [0.0, 7.79, 10.48], [-0.0, 5.83, 10.49], [-0.0, 5.18, 12.33], [-0.0, 3.23, 12.33], [1.59, 7.77, 13.25], [1.59, 5.82, 13.25], [-1.59, 5.18, 15.08], [-1.59, 3.23, 15.08], [0.0, 7.77, 16.0], [0.0, 5.82, 16.0], [-0.0, 5.18, 17.84], [-0.0, 3.23, 17.84], [1.59, 7.77, 18.76], [1.59, 5.82, 18.76], [-1.59, 5.2, 20.6], [-1.59, 3.25, 20.61], [-0.0, 7.77, 21.49], [0.04, 5.82, 21.49], [0.01, 5.18, 23.32], [0.03, 3.24, 23.36], [-1.59, 2.73, 24.22], [1.61, 5.94, 24.34], [-1.26, 5.29, 49.15], [-0.17, 7.02, 47.92], [0.93, 5.29, 46.71], [-1.09, 5.3, 44.08], [0.0, 7.03, 42.86], [1.1, 5.3, 41.64], [-1.09, 5.3, 38.99], [0.0, 7.03, 37.76], [1.1, 5.3, 36.54], [-1.09, 5.3, 33.89], [0.0, 7.03, 32.67], [1.1, 5.3, 31.44], [-0.93, 5.38, 28.82], [0.22, 7.03, 27.55], [1.39, 5.34, 26.02], [1.92, 7.02, 49.15], [-0.17, 3.56, 47.92], [0.93, 1.84, 46.71], [-1.09, 1.85, 44.08], [0.0, 3.57, 42.86], [1.1, 1.84, 41.64], [-1.09, 1.85, 38.99], [0.0, 3.57, 37.76], [1.1, 1.84, 36.54], [-1.09, 1.85, 33.89], [0.0, 3.57, 32.67], [1.1, 1.84, 31.44], [-1.0, 1.65, 28.84], [0.22, 3.61, 27.74], [-1.89, 7.22, 26.48], [1.92, 3.56, 49.15], [3.02, 5.29, 47.92], [0.93, 8.75, 46.71], [2.09, 3.57, 44.08], [0.0, 0.12, 42.86], [-2.08, 3.57, 41.64], [2.09, 3.57, 38.99], [0.0, 0.12, 37.76], [-2.08, 3.57, 36.54], [2.09, 3.57, 33.89], [0.0, 0.12, 32.67], [-2.08, 3.57, 31.44], [-0.86, 8.85, 28.78], [-2.99, 5.34, 27.47], [-1.78, 3.54, 26.42]], "relaxed_positions_A": [[-0.0, 10.2, 7.11], [0.0, 8.41, 6.85], [1.59, 2.61, 7.65], [-1.59, 5.84, 7.73], [1.59, 5.16, 9.63], [1.59, 3.22, 9.57], [0.0, 2.61, 10.48], [-0.0, 0.65, 10.49], [0.0, 10.37, 12.33], [0.0, 8.41, 12.33], [-1.59, 7.77, 13.25], [-1.59, 5.82, 13.25], [1.59, 5.18, 15.08], [1.59, 3.23, 15.08], [0.0, 2.59, 16.0], [0.0, 0.64, 16.0], [0.0, 10.37, 17.84], [0.0, 8.41, 17.84], [-1.59, 7.77, 18.76], [-1.59, 5.82, 18.76], [1.6, 5.18, 20.58], [1.59, 3.22, 20.6], [-0.0, 2.58, 21.5], [-0.02, 0.64, 21.5], [-3.16, 5.19, 23.36], [-0.04, 8.43, 23.37], [-1.61, 7.62, 24.17], [-1.55, 5.76, 24.09], [-0.0, 5.01, 7.11], [0.0, 3.22, 6.85], [-1.59, 2.61, 7.65], [1.59, 5.84, 7.73], [-1.59, 5.16, 9.63], [-1.59, 3.22, 9.57], [0.0, 7.79, 10.48], [-0.0, 5.83, 10.49], [0.0, 5.18, 12.33], [0.0, 3.23, 12.33], [1.59, 7.77, 13.25], [1.59, 5.82, 13.25], [-1.59, 5.18, 15.08], [-1.59, 3.23, 15.08], [0.0, 7.77, 16.0], [0.0, 5.82, 16.0], [0.0, 5.18, 17.84], [0.0, 3.23, 17.84], [1.59, 7.77, 18.76], [1.59, 5.82, 18.76], [-1.59, 5.2, 20.61], [-1.59, 3.25, 20.6], [0.0, 7.77, 21.51], [0.04, 5.83, 21.48], [0.02, 5.2, 23.33], [0.03, 3.25, 23.35], [-1.59, 2.72, 24.24], [1.62, 5.94, 24.31], [-1.46, 5.02, 49.39], [-0.36, 6.74, 48.16], [0.74, 5.02, 46.95], [-1.28, 5.02, 44.32], [-0.19, 6.75, 43.1], [0.9, 5.02, 41.88], [-1.28, 5.02, 39.23], [-0.19, 6.75, 38.01], [0.9, 5.02, 36.78], [-1.28, 5.02, 34.13], [-0.19, 6.75, 32.91], [0.9, 5.02, 31.69], [-0.98, 5.32, 28.84], [0.17, 6.96, 27.57], [1.38, 5.25, 25.97], [1.72, 6.74, 49.39], [-0.36, 3.29, 48.16], [0.74, 1.56, 46.95], [-1.28, 1.57, 44.32], [-0.19, 3.3, 43.1], [0.9, 1.57, 41.88], [-1.28, 1.57, 39.23], [-0.19, 3.3, 38.01], [0.9, 1.57, 36.78], [-1.28, 1.57, 34.13], [-0.19, 3.3, 32.91], [0.9, 1.57, 31.69], [-1.09, 1.43, 28.89], [0.19, 3.57, 27.79], [-1.93, 7.2, 26.5], [1.72, 3.29, 49.39], [2.82, 5.02, 48.16], [0.74, 8.47, 46.95], [1.9, 3.3, 44.32], [-0.19, -0.16, 43.1], [-2.28, 3.3, 41.88], [1.9, 3.3, 39.23], [-0.19, -0.16, 38.01], [-2.28, 3.3, 36.78], [1.9, 3.3, 34.13], [-0.19, -0.16, 32.91], [-2.28, 3.3, 31.69], [-0.88, 8.84, 28.78], [-3.0, 5.28, 27.44], [-1.78, 3.46, 26.45]], "largest_force_eV_per_A": 0.033}, "run_times": ["structure search with the learned potential PET-MAD and D3 (101 atoms): 159 s on 16 vCPUs (Intel Xeon).", "r²SCAN+rVV10 potentials and edges of a bulk crystal in our DFT code, 2 runs (3 to 4 atoms): 4 to 6 s each on 16 vCPUs (AMD EPYC, Intel Xeon).", "HSE06 band edges of a bulk crystal in our DFT code, 2 runs (3 to 4 atoms): 6 to 9 s each on 16 vCPUs (Intel Xeon).", "r²SCAN+rVV10 relaxation of a slab in our DFT code, 3 runs (45 to 101 atoms): 64 to 643 s each on 16 vCPUs (Intel Xeon).", "r²SCAN+rVV10 single point of a slab in our DFT code, 3 runs (45 to 101 atoms): 41 to 203 s each on 16 vCPUs (Intel Xeon)."]}